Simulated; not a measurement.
{"subject": "Diffusion of B as an interstitial along the Σ11 (113)[1-10] symmetric tilt boundary of Al3Sc (L12)", "series": ["Interstitials diffusing along the Σ11 (113)[1-10] symmetric tilt boundary of Al3Sc (L12), in which the moving element changes", "Diffusion of B as an interstitial along grain boundaries of Al3Sc (L12), in which the boundary changes"], "method": "Plane-wave PAW r²SCAN, at a cutoff of 330 eV, with no spin–orbit coupling, zero-point energy, tunnelling or entropy. The periodic cell has 176 sites and one defect, 10.0 Å from its images. Its size is fixed, as are the atoms at its second boundary, 13.8 Å away. The perfect crystal's cell has 108 sites, and meshes that are about as dense. A learned potential proposed the defect's forms and the hops between them, some of several atoms at once, within about 4.5 Å of the boundary. An optimiser of ours then relaxed on r²SCAN's forces the forms that might be lowest, and the forms and saddles of the lowest routes, aiming at 0.03 eV/Å, on 4 k-points and with a Gaussian smearing of 0.25 eV. Those runs had no spin. Hops in which atoms pass from site to site in a ring round the cell, or that take an antisite about half its width from the rest of the defect, were left out. Each relaxed hop was traced from end to end, in steps that move no atom by more than about 1 Å, so a short one may have no points but its ends and its top. No frequencies were calculated. Each energy is a single point on 18 k-points, with a search for lower electronic states, extrapolated from a smearing of 0.15 eV. There the program solves a few k-points and interpolates to the rest, and the search's trials take a coarser mesh. The other methods are such single points on r²SCAN's deciding structures, on 18 k-points, scaled to their own volume of Al3Sc: PBEsol (300 eV, lengths × 0.9961) and RPBE (300 eV, lengths × 1.0128). Lengths, charges and moments are r²SCAN's. A route is a chain of hops that carries B on without end, at least partly along the named direction, and its migration barrier is its highest point over that defect's lowest form. Each migration barrier counts from the lowest state in its own cell, so where the boundary binds the mover it can have a higher one than the crystal and still carry more.", "known_errors": "In random cases without a gap, a second search, twice as hard and on another potential, changed the easiest direction's value by 0.03 eV on average (2% of the mean value), and by over 0.1 eV in 4 of 32, and the other direction's by 0.02 eV on average (1% of the mean value), and by over 0.1 eV in 3 of 32. In tests, mostly of metals' grain boundaries, a new search in a cell of about twice the area changed the easiest direction's value by 0.15 eV on average (8% of the mean value), and by over 0.1 eV in 7 of 12, and the other direction's by 0.13 eV on average (6% of the mean value), and by over 0.1 eV in 3 of 11. One ordered boundary or interface at 0 K isn't a real one, which is more disordered and has many routes.", "lab_check": "Too few measurements could be compared to pass or fail our migration barriers in conducting compounds. The mean error of r²SCAN was 1.56 eV for 3 loosely measured activation energies of guests in films of TiN (205% of their size, with all of ours too high). Such measurements disagree widely, and a film may have open gaps between its grains.", "clean_boundary": {"method": "r²SCAN", "crystal": "L12", "sigma": 11, "disorientation_deg": 50.48, "energy_J_m2": 0.538, "excess_volume_A": 0.29, "work_of_separation_J_m2": 2.57, "roomiest_hole_radius_A": 2.23, "roomiest_hole_radius_in_the_bulk_A": 2.04, "repeat_in_coincidence_cells": 1, "found_by": "A search of 1,468 trials on interatomic potentials, ranked by the learned PET-MAD, varied the grains' slide, the boundary's number of atoms and its repeat, at the crystal's composition. r²SCAN relaxed the lowest candidates, and this is the lowest of those that ended soundly, or the simplest that ties with it."}, "in_the_perfect_crystal": [{"defect": "B as an interstitial", "searched": {"PET-MAD": {"starts": 25, "forms": 2, "paths": 8}, "r²SCAN": {"forms": 2, "paths": 1}}, "forms": [{"form": "A", "B": {"neighbours_A": {"Al": [2.08, 2.08, 2.08, 2.08], "Sc": [2.21, 2.21]}, "next_atom_beyond_those_A": 3.59, "Voronoi_volume_A3": 9.5, "Bader_charge_e": -3.5}, "over_the_lowest_form_eV": {"r²SCAN": 0.0}}, {"form": "B", "B": {"neighbours_A": {"Al": [2.02, 2.25, 2.25, 2.25, 2.25]}, "next_atom_beyond_those_A": 2.95, "Voronoi_volume_A3": 11.6}, "atoms_between_sites": ["Al", "B"], "host_atoms_well_off_their_sites": 1, "over_the_lowest_form_eV": {"r²SCAN": 0.64}}], "main_hops": [{"hop": 1, "between_forms": ["A", "B"], "atoms_that_move_A": [["B", 2.32], ["Al", 0.92]], "B_at_the_top": {"neighbours_A": {"Al": [1.96, 1.96]}, "next_atom_beyond_those_A": 2.31, "Voronoi_volume_A3": 11.0, "Bader_charge_e": -2.91}, "top_over_its_two_ends_eV": {"r²SCAN": [1.74, 1.09]}, "top_over_the_lowest_form_eV": {"r²SCAN": 1.74}}], "lowest_route_in_any_direction": {"hops_in_a_repeat": 2, "repeat_A": 4.09, "highest_hop": 1, "migration_barrier_eV": {"r²SCAN": 1.74, "PBEsol": 1.64, "RPBE": 1.57}}}], "at_the_boundary": [{"defect": "B as an interstitial", "searched": {"PET-MAD": {"starts": 146, "forms": 39, "paths": 424}, "r²SCAN": {"forms": 10, "paths": 14, "further_tops_looked_at": 17}}, "forms": [{"form": "A", "B": {"height_A": 0.0, "neighbours_A": {"Al": [2.18, 2.19, 2.29, 2.29, 2.3, 2.3], "Sc": [2.72, 2.72]}, "next_atom_beyond_those_A": 3.39, "Voronoi_volume_A3": 10.8, "Bader_charge_e": -3.69}, "over_the_lowest_form_eV": {"r²SCAN": 0.0}}, {"form": "B", "B": {"height_A": 0.02, "neighbours_A": {"Al": [2.19, 2.21, 2.23], "Sc": [2.35, 2.35, 2.36]}, "next_atom_beyond_those_A": 2.82, "Voronoi_volume_A3": 11.2, "Bader_charge_e": -2.94}, "over_the_lowest_form_eV": {"r²SCAN": 0.51}}, {"form": "C", "B": {"height_A": 0.0, "neighbours_A": {"Al": [2.2, 2.2, 2.23], "Sc": [2.34, 2.35, 2.35]}, "next_atom_beyond_those_A": 2.86, "Voronoi_volume_A3": 11.2, "Bader_charge_e": -2.93}, "over_the_lowest_form_eV": {"r²SCAN": 0.52}}, {"form": "D", "B": {"height_A": 0.0, "neighbours_A": {"Al": [2.12, 2.12, 2.12, 2.18]}, "next_atom_beyond_those_A": 2.88, "Voronoi_volume_A3": 12.9, "Bader_charge_e": -2.91}, "over_the_lowest_form_eV": {"r²SCAN": 0.95}}, {"form": "E", "B": {"height_A": 1.37, "neighbours_A": {"Al": [2.06, 2.23, 2.23, 2.26, 2.26]}, "next_atom_beyond_those_A": 3.01, "Voronoi_volume_A3": 12.2}, "atoms_between_sites": ["Al", "B"], "over_the_lowest_form_eV": {"r²SCAN": 1.33}}, {"form": "F", "B": {"height_A": 0.86, "neighbours_A": {"Al": [2.03, 2.22, 2.28, 2.35], "Sc": [2.21, 2.57]}, "next_atom_beyond_those_A": 2.82, "Voronoi_volume_A3": 11.5}, "atoms_between_sites": ["Al", "B"], "over_the_lowest_form_eV": {"r²SCAN": 1.45}}, {"form": "G", "B": {"height_A": 0.89, "neighbours_A": {"Al": [2.01, 2.21, 2.23], "Sc": [2.21]}, "next_atom_beyond_those_A": 2.69, "Voronoi_volume_A3": 13.2}, "atoms_between_sites": ["Al", "B"], "over_the_lowest_form_eV": {"r²SCAN": 1.62}}, {"form": "H", "B": {"height_A": 1.2, "neighbours_A": {"Al": [2.01, 2.15, 2.15, 2.6, 2.6], "Sc": [2.42]}, "next_atom_beyond_those_A": 2.99, "Voronoi_volume_A3": 12.4}, "atoms_between_sites": ["Al", "B"], "over_the_lowest_form_eV": {"r²SCAN": 1.64}}, {"form": "I", "B": {"height_A": 0.0, "neighbours_A": {"Al": [2.03, 2.08, 2.08, 2.2, 2.2]}, "next_atom_beyond_those_A": 2.88, "Voronoi_volume_A3": 11.5, "Bader_charge_e": -3.49}, "over_the_lowest_form_eV": {"r²SCAN": 1.97}}], "main_hops": [{"hop": 1, "between_forms": ["C", "D"], "atoms_that_move_A": [["B", 2.55]], "B_at_the_top": {"height_A": 0.0, "neighbours_A": {"Al": [2.08, 2.08, 2.15], "Sc": [2.42, 2.42]}, "next_atom_beyond_those_A": 2.83, "Voronoi_volume_A3": 12.4, "Bader_charge_e": -2.7}, "top_over_its_two_ends_eV": {"r²SCAN": [0.64, 0.21]}, "top_over_the_lowest_form_eV": {"r²SCAN": 1.16}}, {"hop": 2, "between_forms": ["B", "D"], "atoms_that_move_A": [["B", 2.35]], "B_at_the_top": {"height_A": 0.0, "neighbours_A": {"Al": [2.08, 2.08, 2.14], "Sc": [2.42, 2.42]}, "next_atom_beyond_those_A": 2.82, "Voronoi_volume_A3": 12.4, "Bader_charge_e": -2.71}, "top_over_its_two_ends_eV": {"r²SCAN": [0.65, 0.21]}, "top_over_the_lowest_form_eV": {"r²SCAN": 1.16}}, {"hop": 3, "between_forms": ["B", "G"], "atoms_that_move_A": [["B", 1.98], ["Al", 0.81]], "B_at_the_top": {"height_A": 0.84, "neighbours_A": {"Al": [2.02, 2.14, 2.42], "Sc": [2.19, 2.57, 2.68]}, "next_atom_beyond_those_A": 3.0, "Voronoi_volume_A3": 12.9}, "top_over_its_two_ends_eV": {"r²SCAN": [1.14, 0.03]}, "top_over_the_lowest_form_eV": {"r²SCAN": 1.64}}, {"hop": 4, "between_forms": ["C", "G"], "atoms_that_move_A": [["B", 1.93], ["Al", 0.82]], "B_at_the_top": {"height_A": 0.83, "neighbours_A": {"Al": [2.03, 2.13], "Sc": [2.18]}, "next_atom_beyond_those_A": 2.46, "Voronoi_volume_A3": 12.8}, "top_over_its_two_ends_eV": {"r²SCAN": [1.13, 0.03]}, "top_over_the_lowest_form_eV": {"r²SCAN": 1.65}}, {"hop": 5, "between_forms": ["A", "I"], "atoms_that_move_A": [["B", 1.84]], "B_at_the_top": {"height_A": 0.0, "neighbours_A": {"Al": [2.08, 2.08, 2.09, 2.15, 2.15]}, "next_atom_beyond_those_A": 3.18, "Voronoi_volume_A3": 11.5, "Bader_charge_e": -3.41}, "top_over_its_two_ends_eV": {"r²SCAN": [1.99, 0.02]}, "top_over_the_lowest_form_eV": {"r²SCAN": 1.99}}, {"hop": 6, "between_forms": ["B", "F"], "atoms_that_move_A": [["B", 2.69]], "B_at_the_top": {"height_A": 0.52, "neighbours_A": {"Al": [2.02, 2.12, 2.5], "Sc": [2.24, 2.4]}, "next_atom_beyond_those_A": 2.87, "Voronoi_volume_A3": 12.6, "Bader_charge_e": -2.46}, "top_over_its_two_ends_eV": {"r²SCAN": [1.66, 0.72]}, "top_over_the_lowest_form_eV": {"r²SCAN": 2.17}}, {"hop": 7, "between_forms": ["H", "I"], "atoms_that_move_A": [["B", 2.08], ["Al", 1.11]], "B_at_the_top": {"height_A": 0.93, "neighbours_A": {"Al": [2.01, 2.04, 2.23, 2.28, 2.61], "Sc": [2.37]}, "next_atom_beyond_those_A": 2.87, "Voronoi_volume_A3": 11.1, "Bader_charge_e": -3.17}, "top_over_its_two_ends_eV": {"r²SCAN": [0.79, 0.47]}, "top_over_the_lowest_form_eV": {"r²SCAN": 2.43}}, {"hop": 8, "between_forms": ["A", "E"], "atoms_that_move_A": [["B", 3.24]], "B_at_the_top": {"height_A": 0.78, "neighbours_A": {"Al": [1.98, 1.99, 2.23, 2.36], "Sc": [2.39]}, "next_atom_beyond_those_A": 3.19, "Voronoi_volume_A3": 12.4, "Bader_charge_e": -2.77}, "top_over_its_two_ends_eV": {"r²SCAN": [2.48, 1.16]}, "top_over_the_lowest_form_eV": {"r²SCAN": 2.48}}], "lowest_route_along_[1-10]": {"hops_in_a_repeat": 4, "repeat_A": {"[1-10]": 5.78, "[33-2]": 0.0}, "highest_hop": 4, "migration_barrier_eV": {"r²SCAN": 1.65, "PBEsol": 1.68, "RPBE": 1.47}}, "lowest_route_along_[33-2]": {"hops_in_a_repeat": 7, "repeat_A": {"[1-10]": 2.89, "[33-2]": 9.58}, "highest_hop": 8, "migration_barrier_eV": {"r²SCAN": 2.48, "PBEsol": 2.43, "RPBE": 2.17}}}], "result": {"in the perfect crystal": {"migration_barrier_eV": {"r²SCAN": 1.74, "PBEsol": 1.64, "RPBE": 1.57}}, "along [1-10]": {"migration_barrier_eV": {"r²SCAN": 1.65, "PBEsol": 1.68, "RPBE": 1.47}}, "along [33-2]": {"migration_barrier_eV": {"r²SCAN": 2.48, "PBEsol": 2.43, "RPBE": 2.17}}, "segregation_energy_eV_negative_if_bound": {"r²SCAN": -1.52, "PBEsol": -1.48, "RPBE": -1.29}, "easiest_top_over_the_lowest_state_in_the_perfect_crystal_eV": {"r²SCAN": 0.13, "PBEsol": 0.19, "RPBE": 0.18}, "easiest_direction_less_the_perfect_crystal_eV": {"r²SCAN": -0.08, "PBEsol": 0.04, "RPBE": -0.1}, "agreement": "In r²SCAN and RPBE the migration barrier is lower along the boundary. In PBEsol the difference is within 0.05 eV of zero. They span 0.14 eV, or 140% of the largest.", "with_the_segregation_energy_counted": {"about": "That difference plus the segregation energy is the change in the activation energy of the flux that this defect carries, while it's dilute and in equilibrium with the perfect crystal. A strongly bound one soon fills its sites, and then gains less. Another defect may carry more.", "easiest_direction_less_the_perfect_crystal_eV": {"r²SCAN": -1.61, "PBEsol": -1.44, "RPBE": -1.39}, "agreement": "The methods agree on the sign. In r²SCAN, PBEsol and RPBE that flux has a lower activation energy along the boundary. They span 0.22 eV, or 14% of the largest."}, "log10_rates": {"about": "The common logarithm of (kT/h) exp(−E/kT), per second, with that migration barrier as E. The prefactor is assumed, and entropies and correlation are left out, so it may be off by a few powers of ten. It's for a defect that is already there.", "at_100_C": {"easiest direction": {"r²SCAN": -9.4, "PBEsol": -9.8, "RPBE": -7.0, "spread": 2.8}, "perfect crystal": {"r²SCAN": -10.6, "PBEsol": -9.3, "RPBE": -8.3, "spread": 2.3}}, "at_400_C": {"easiest direction": {"r²SCAN": 0.8, "PBEsol": 0.6, "RPBE": 2.1, "spread": 1.5}, "perfect crystal": {"r²SCAN": 0.1, "PBEsol": 0.9, "RPBE": 1.4, "spread": 1.3}}}}, "structures": {"of": "B as an interstitial, at the boundary, relaxed in r²SCAN", "cell_A": [[11.5587, 0.0, 0.0], [-2.8897, 9.584, 0.0], [0.0, 0.0, 27.6791]], "boundary_at_z_A": 13.84, "symbols": "Al Al Sc Al Al Al Al Sc Sc Al Al Al Al Al Sc Al Al Al Al Sc Sc Al Al Al Al Al Al Sc Al Sc Al Al Sc Al Al Al Al Al Sc Al Al Sc Al Al Al Al Al Sc Al Al Sc Al Sc Al Al Al Sc Al Al Al Al Al Sc Al Al Al Al Sc Al Al Al Sc Al Sc Al Al Sc Al Al Al Al Al Sc Al Al Sc Al Al Al Al Al Sc Al Al Sc Al Sc Al Al Al Al Al Al Sc Al Sc Al Al Sc Al Al Al Al Al Sc Al Al Sc Al Al Al Al Al Sc Al Al Sc Al Sc Al Al Al Sc Al Al Al Al Al Sc Al Al Al Al Sc Al Al Al Sc Al Sc Al Al Sc Al Al Al Al Al Sc Al Al Sc Al Al Al Al Al Sc Al Al Sc Al Sc Al Al Al B", "lowest_form_A": [[8.64, 9.56, 0.0], [4.34, 4.7, 0.0], [7.22, 4.83, 0.0], [5.81, 9.56, 0.0], [2.9, 2.57, 1.35], [5.77, 2.57, 1.35], [7.22, 7.4, 1.39], [4.34, 7.4, 1.47], [4.34, 7.4, 26.21], [7.22, 7.4, 26.29], [5.77, 2.57, 26.32], [2.9, 2.57, 26.32], [14.42, 9.56, 0.0], [10.11, 4.7, 0.0], [13.0, 4.83, 0.0], [11.59, 9.56, 0.0], [8.68, 2.57, 1.35], [11.55, 2.57, 1.35], [13.0, 7.4, 1.39], [10.11, 7.4, 1.47], [10.11, 7.4, 26.21], [13.0, 7.4, 26.29], [11.55, 2.57, 26.32], [8.68, 2.57, 26.32], [5.79, 5.19, 2.56], [2.88, 5.19, 2.56], [1.44, 0.47, 2.56], [4.33, 0.41, 2.62], [4.34, 3.05, 3.81], [1.44, 3.05, 3.84], [5.78, 7.84, 3.85], [2.89, 7.84, 3.85], [4.34, 5.66, 5.05], [7.22, 5.67, 5.05], [5.78, 0.88, 5.07], [2.89, 0.88, 5.07], [2.89, 3.49, 6.3], [5.78, 3.49, 6.3], [7.22, 8.28, 6.31], [4.34, 8.28, 6.32], [4.34, 1.31, 7.53], [1.44, 1.31, 7.54], [5.78, 6.1, 7.54], [2.89, 6.1, 7.54], [2.9, 8.72, 8.78], [5.78, 8.72, 8.78], [1.45, 3.93, 8.79], [4.33, 3.93, 8.8], [5.79, 1.74, 9.98], [2.89, 1.74, 9.98], [7.2, 6.55, 10.03], [4.33, 6.53, 10.03], [4.33, 9.16, 11.31], [7.23, 9.14, 11.28], [5.77, 4.38, 11.29], [2.9, 4.38, 11.28], [4.33, 2.16, 12.35], [1.44, 2.18, 12.45], [2.9, 6.95, 12.51], [5.78, 6.96, 12.51], [0.04, 0.03, 13.84], [4.33, 4.75, 13.84], [1.44, 4.75, 13.84], [2.84, 0.01, 13.84], [5.77, 6.96, 15.17], [2.9, 6.95, 15.17], [1.44, 2.18, 15.23], [4.33, 2.16, 15.33], [2.89, 4.38, 16.39], [5.76, 4.38, 16.39], [7.23, 9.14, 16.4], [4.33, 9.16, 16.37], [4.33, 6.53, 17.64], [7.2, 6.55, 17.65], [2.88, 1.74, 17.7], [5.79, 1.74, 17.7], [4.33, 3.93, 18.88], [1.44, 3.93, 18.89], [2.9, 8.72, 18.9], [5.77, 8.72, 18.9], [5.78, 6.1, 20.14], [2.89, 6.1, 20.14], [1.44, 1.31, 20.14], [4.34, 1.31, 20.15], [4.33, 8.27, 21.36], [7.22, 8.28, 21.37], [2.89, 3.49, 21.37], [5.78, 3.5, 21.37], [5.78, 0.88, 22.61], [2.89, 0.88, 22.61], [7.22, 5.67, 22.63], [4.33, 5.66, 22.63], [2.89, 7.84, 23.82], [5.78, 7.84, 23.82], [1.44, 3.05, 23.84], [4.33, 3.05, 23.87], [4.34, 0.41, 25.06], [1.44, 0.47, 25.12], [2.88, 5.19, 25.12], [5.79, 5.19, 25.12], [11.57, 5.19, 2.56], [8.66, 5.19, 2.55], [7.22, 0.47, 2.56], [10.11, 0.41, 2.62], [10.11, 3.05, 3.81], [7.22, 3.05, 3.84], [11.56, 7.84, 3.85], [8.66, 7.84, 3.85], [10.11, 5.66, 5.04], [13.0, 5.67, 5.05], [11.56, 0.88, 5.07], [8.67, 0.88, 5.07], [8.67, 3.5, 6.31], [11.56, 3.5, 6.31], [13.0, 8.28, 6.31], [10.11, 8.27, 6.31], [10.11, 1.32, 7.53], [7.22, 1.31, 7.53], [11.56, 6.1, 7.54], [8.67, 6.1, 7.54], [8.66, 8.71, 8.77], [11.56, 8.71, 8.77], [7.22, 3.92, 8.79], [10.11, 3.94, 8.81], [11.56, 1.75, 9.98], [8.66, 1.74, 9.98], [13.02, 6.55, 10.02], [10.11, 6.55, 10.02], [10.11, 9.18, 11.22], [13.0, 9.12, 11.27], [11.57, 4.41, 11.29], [8.66, 4.42, 11.29], [10.12, 2.21, 12.36], [7.22, 2.24, 12.42], [8.68, 7.03, 12.49], [11.55, 7.02, 12.49], [5.76, 0.18, 13.84], [10.12, 4.9, 13.84], [7.23, 4.79, 13.84], [8.68, 0.2, 13.84], [11.55, 7.02, 15.19], [8.68, 7.03, 15.19], [7.22, 2.24, 15.26], [10.11, 2.21, 15.32], [8.65, 4.42, 16.39], [11.57, 4.41, 16.39], [13.0, 9.12, 16.41], [10.11, 9.18, 16.46], [10.11, 6.55, 17.65], [13.02, 6.55, 17.66], [8.66, 1.74, 17.7], [11.56, 1.75, 17.7], [10.11, 3.94, 18.87], [7.22, 3.92, 18.89], [8.66, 8.71, 18.9], [11.56, 8.71, 18.91], [11.56, 6.1, 20.14], [8.67, 6.1, 20.14], [7.22, 1.31, 20.15], [10.11, 1.32, 20.15], [10.11, 8.27, 21.36], [13.0, 8.28, 21.37], [8.67, 3.5, 21.37], [11.56, 3.5, 21.37], [11.56, 0.88, 22.61], [8.67, 0.88, 22.61], [13.0, 5.67, 22.63], [10.11, 5.66, 22.64], [8.66, 7.84, 23.82], [11.56, 7.84, 23.82], [7.22, 3.05, 23.84], [10.11, 3.05, 23.87], [10.11, 0.41, 25.06], [7.22, 0.47, 25.12], [8.66, 5.19, 25.12], [11.57, 5.19, 25.12], [4.34, 8.15, 13.84]], "top_of_the_easiest_route_A": [[8.64, 9.56, 0.0], [4.34, 4.7, 0.0], [7.22, 4.83, 0.0], [5.81, 9.56, 0.0], [2.9, 2.57, 1.35], [5.77, 2.57, 1.35], [7.22, 7.4, 1.39], [4.34, 7.4, 1.47], [4.34, 7.4, 26.21], [7.22, 7.4, 26.29], [5.77, 2.57, 26.32], [2.9, 2.57, 26.32], [14.42, 9.56, 0.0], [10.11, 4.7, 0.0], [13.0, 4.83, 0.0], [11.59, 9.56, 0.0], [8.68, 2.57, 1.35], [11.55, 2.57, 1.35], [13.0, 7.4, 1.39], [10.11, 7.4, 1.47], [10.11, 7.4, 26.21], [13.0, 7.4, 26.29], [11.55, 2.57, 26.32], [8.68, 2.57, 26.32], [5.79, 5.2, 2.55], [2.88, 5.2, 2.55], [1.44, 0.48, 2.55], [4.33, 0.42, 2.61], [4.33, 3.07, 3.8], [1.44, 3.07, 3.83], [5.78, 7.87, 3.84], [2.88, 7.87, 3.85], [4.33, 5.69, 5.02], [7.22, 5.7, 5.04], [5.78, 0.91, 5.06], [2.88, 0.91, 5.06], [2.89, 3.53, 6.28], [5.77, 3.53, 6.28], [7.22, 8.32, 6.29], [4.33, 8.32, 6.29], [4.33, 1.37, 7.53], [1.44, 1.36, 7.52], [5.77, 6.15, 7.51], [2.89, 6.15, 7.51], [2.88, 8.78, 8.75], [5.78, 8.77, 8.74], [1.44, 3.98, 8.76], [4.33, 3.99, 8.75], [5.76, 1.83, 10.01], [2.89, 1.83, 10.01], [7.24, 6.6, 9.96], [4.33, 6.61, 10.01], [4.34, 9.25, 11.18], [7.25, 9.21, 11.21], [5.81, 4.46, 11.21], [2.84, 4.47, 11.18], [4.28, 2.42, 12.57], [1.4, 2.24, 12.4], [2.81, 7.18, 12.44], [5.88, 7.18, 12.43], [0.03, 0.02, 13.81], [4.36, 5.31, 13.36], [1.56, 4.77, 13.83], [2.86, -0.03, 13.82], [5.77, 7.03, 15.16], [2.92, 7.01, 15.18], [1.5, 2.13, 15.16], [4.38, 1.88, 15.49], [2.87, 4.27, 16.49], [5.66, 4.3, 16.3], [7.24, 9.09, 16.39], [4.34, 9.14, 16.45], [4.33, 6.47, 17.65], [7.2, 6.47, 17.63], [2.86, 1.68, 17.78], [5.83, 1.7, 17.78], [4.34, 3.87, 18.94], [1.44, 3.86, 18.94], [2.9, 8.64, 18.94], [5.79, 8.66, 18.91], [5.78, 6.06, 20.14], [2.9, 6.05, 20.16], [1.44, 1.26, 20.17], [4.34, 1.26, 20.19], [4.34, 8.23, 21.38], [7.22, 8.25, 21.38], [2.89, 3.45, 21.4], [5.79, 3.46, 21.4], [5.79, 0.85, 22.62], [2.89, 0.84, 22.63], [7.23, 5.64, 22.63], [4.34, 5.63, 22.65], [2.89, 7.82, 23.83], [5.78, 7.82, 23.83], [1.44, 3.03, 23.85], [4.34, 3.03, 23.88], [4.34, 0.4, 25.07], [1.44, 0.46, 25.13], [2.88, 5.18, 25.13], [5.79, 5.18, 25.13], [11.57, 5.2, 2.55], [8.66, 5.2, 2.54], [7.22, 0.48, 2.55], [10.11, 0.42, 2.61], [10.11, 3.07, 3.8], [7.22, 3.07, 3.82], [11.56, 7.87, 3.84], [8.66, 7.87, 3.84], [10.11, 5.69, 5.02], [13.0, 5.7, 5.04], [11.56, 0.91, 5.06], [8.66, 0.91, 5.06], [8.67, 3.53, 6.28], [11.55, 3.53, 6.28], [13.0, 8.33, 6.3], [10.11, 8.32, 6.29], [10.11, 1.36, 7.51], [7.22, 1.36, 7.52], [11.55, 6.15, 7.51], [8.67, 6.15, 7.51], [8.67, 8.77, 8.74], [11.56, 8.78, 8.76], [7.22, 3.98, 8.76], [10.11, 3.98, 8.77], [11.57, 1.81, 9.97], [8.65, 1.82, 9.97], [12.98, 6.62, 9.96], [10.11, 6.59, 10.01], [10.11, 9.22, 11.2], [12.99, 9.26, 11.27], [11.56, 4.46, 11.27], [8.66, 4.45, 11.26], [10.09, 2.24, 12.35], [7.21, 2.23, 12.43], [8.7, 7.05, 12.46], [11.55, 7.05, 12.47], [5.84, 0.03, 13.8], [10.14, 4.88, 13.82], [7.2, 4.79, 13.81], [8.65, 0.06, 13.82], [11.56, 6.97, 15.18], [8.69, 6.99, 15.17], [7.25, 2.16, 15.2], [10.15, 2.16, 15.31], [8.65, 4.36, 16.37], [11.59, 4.35, 16.38], [13.01, 8.97, 16.51], [10.13, 9.15, 16.45], [10.11, 6.5, 17.64], [13.01, 6.46, 17.69], [8.69, 1.7, 17.69], [11.57, 1.7, 17.7], [10.12, 3.89, 18.87], [7.23, 3.88, 18.9], [8.66, 8.66, 18.9], [11.55, 8.64, 18.93], [11.55, 6.06, 20.16], [8.67, 6.06, 20.14], [7.24, 1.26, 20.17], [10.12, 1.28, 20.15], [10.11, 8.23, 21.37], [13.01, 8.24, 21.39], [8.68, 3.46, 21.38], [11.55, 3.46, 21.39], [11.56, 0.85, 22.62], [8.67, 0.85, 22.62], [13.0, 5.64, 22.64], [10.11, 5.64, 22.65], [8.66, 7.82, 23.83], [11.56, 7.82, 23.83], [7.23, 3.03, 23.85], [10.11, 3.03, 23.88], [10.11, 0.4, 25.07], [7.23, 0.46, 25.13], [8.66, 5.18, 25.13], [11.57, 5.18, 25.13], [3.87, 3.84, 14.67]]}, "run_times": ["search for forms and paths on the learned potential PET-MAD (177 atoms): 6,097 s on 16 vCPUs (Intel Xeon).", "r²SCAN relaxations of forms, paths and saddles in the DFT code, 15 runs (177 atoms): 12 to 106 s each on one H100.", "force constants on the learned potential PET-MAD, from which DFT's optimiser starts, 11 runs (177 atoms): 48 to 251 s each on 8 vCPUs (AMD EPYC, Intel Xeon).", "search for forms and paths on the learned potential PET-MAD, 14 runs (109 to 177 atoms): 2 to 738 s each on 8 vCPUs (AMD EPYC, Intel Xeon).", "r²SCAN single point, with a search for lower electronic states, in the DFT code, 17 runs (177 atoms): 39 to 60 s each on one H100.", "PBEsol stresses of the perfect crystal, for its lattice, in the DFT code (4 atoms): 5 s on 16 vCPUs (AMD EPYC).", "PBEsol single point, with a search for lower electronic states, in the DFT code, 5 runs (177 atoms): 19 to 24 s each on one H100.", "RPBE stresses of the perfect crystal, for its lattice, in the DFT code (4 atoms): 5 s on 16 vCPUs (AMD EPYC).", "RPBE single point, with a search for lower electronic states, in the DFT code, 5 runs (177 atoms): 20 to 24 s each on one H100.", "r²SCAN single point, with a search for lower electronic states, in the DFT code (176 atoms): 770 s on 16 vCPUs (AMD EPYC).", "PBEsol single point, with a search for lower electronic states, in the DFT code (176 atoms): 341 s on 16 vCPUs (AMD EPYC).", "RPBE single point, with a search for lower electronic states, in the DFT code (176 atoms): 274 s on 16 vCPUs (AMD EPYC).", "r²SCAN relaxations of forms, paths and saddles in the DFT code, 3 runs (109 atoms): 108 to 254 s each on 8 vCPUs (AMD EPYC, Intel Xeon).", "r²SCAN single point, with a search for lower electronic states, in the DFT code, 4 runs (108 to 109 atoms): 149 to 314 s each on 8 vCPUs (AMD EPYC, AMD EPYC 9755).", "PBEsol single point, with a search for lower electronic states, in the DFT code, 3 runs (108 to 109 atoms): 80 to 89 s each on 8 vCPUs (AMD EPYC, AMD EPYC 9755).", "RPBE single point, with a search for lower electronic states, in the DFT code, 3 runs (108 to 109 atoms): 88 to 118 s each on 8 vCPUs (AMD EPYC, AMD EPYC 9755)."]}